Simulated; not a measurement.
{"material": "P6₃/mmc CuS(0001) on Pnma BaH₂(100)", "family": "metals on semiconductors and insulators", "design": {"substrate": "BaH2", "film": "CuS", "fit": 1}, "method": "One abrupt interface between two stoichiometric slabs in vacuum, at 0 K, with the film strained to the substrate. Indices are on the axes of each space group's standard setting. Each crystal was relaxed beforehand in r²SCAN+rVV10 in VASP. The learned potential PET-MAD ranked its faces and endings, and with D3 chose the arrangement, and but for magnetic metals and some other magnets set the film's thinning and inner displacements and each slab's far face, which DFT holds as they are. r²SCAN+rVV10 in our DFT code (PAW, 480 eV, dipole correction) relaxed up to 6 Å on each side of the interface, and the same atoms of each slab alone, for up to three pairs of endings. The values are those of the pair whose joined cell has the lowest energy in that DFT, once their unlike far faces are allowed for. The joined cells have the same atoms, and what one far face costs more than another is taken from single points of the same method, on slabs as wide as one repeat of the ending, which have those far faces, as the potential relaxed them, under the same top. Band edges are those of the unstrained bulk crystals in HSE06, plus any spin–orbit shift, lined up by the atoms' potentials in each slab's middle, and followed to the interface along any field there. The spin–orbit shifts of BaH₂ are from r²SCAN in VASP.", "check_against_measurements": {"summary": "The barriers were compared with published measurements on 249 pairs, whatever face was measured and with a pair's two barriers related by its measured gap, and were 0.45 eV off for electrons and 0.53 for holes (root mean square), with the largest misses on wide gaps. Their differences between two substrates under one metal beat predicting none, though for electrons only narrowly without the gaps of over 5 eV, but those between two metals on one substrate didn't: they were 0.44 eV off against 0.38, though 70% of those measured at 0.2 eV or more had the right sign. The works were compared with those of 62 pairs, mostly from liquid drops on ceramics or glass and then raised by 28% (the median by which the solid metals' calculated surface energies exceed their liquids' measured surface tensions), and were 0.76 J/m² too high on average, most of all on nitrides, SiC and diamond, and their differences were worse than predicting none (1.04 against 0.54 J/m²). The dipole is unchecked. Where two metals' barriers were calculated to differ by 0.65 eV or more, the measured difference was typically a third of that, so a ranking of metals is the calculation's, and may not hold in real contacts. The 25 electron barriers that were calculated at 0.6 eV or less, with 1.5 eV or more for holes, were 0.5 eV too low on average. About a fifth of the library was added after this comparison: most of its magnets, ordered alloys and semimetals, every crystal of over 24 atoms, and those with Pr, Nd or a noble gas. Eleven electron barriers with those metals, seven of them Cr's, were then 0.77 eV off, or 0.43 without Cr on BN, which was 2.2 eV too low. Three more were stopped unfinished.", "properties": {"electron barrier": {"bar": "missed, with an error in a change of substrate of 0.63 eV, against a bar of 0.40 and 1.31 for predicting no change", "least_change_taken_as_resolved": "0.65 eV"}, "hole barrier": {"bar": "missed, with an error in a change of substrate of 0.80 eV, against a bar of 0.40 and 1.71 for predicting no change", "least_change_taken_as_resolved": "0.8 eV"}}, "failed": {"a barrier's change between two metals on one substrate": "an error of 0.44 eV, against a bar of 0.40 and 0.38 for predicting no change", "work of separation": "an error in a change of 1.04 J/m², against a bar of 0.45 and 0.54 for predicting no change"}}, "known_limit": "Against measurements of liquid metals on crystals with a gap, this method's works of separation did worse than predicting no change. They are those of ideal, clean faces, and can be many times the measured ones, above all on diamond, SiC and nitrides.", "warnings": ["Nothing tests how far the two crystals would react in time, or whether this interface could be grown. Other faces, endings or oxygen contents can give very different values."], "caution": "Some of these results are doubtful; see the notes after them.", "substrate": {"formula": "BaH2", "space_group": "Pnma", "lattice_lengths_A": [6.746, 4.127, 7.827], "face": "(100)", "cells_in_the_ending": 1, "outer_planes_before_relaxing": "H, H at 0.8 Å, Ba₂ at 1.5 Å, H at 2.2 Å", "on_the_relaxed_bare_face": "each element's outermost atom lies at a depth of 0.0 Å for H and 0.9 Å for Ba", "hse06_gap_eV": 3.79, "r2scan_rvv10_gap_without_spin_orbit_coupling_eV": 3.29, "spin_orbit_coupling_included": true, "bare_ionisation_energy_eV": 5.54, "bare_electron_affinity_eV": 1.75}, "film": {"formula": "CuS", "space_group": "P6_3/mmc", "lattice_lengths_A": [3.755, 3.755, 16.253], "face": "(0001)", "cells_in_the_ending": 1, "outer_planes_before_relaxing": "CuS, Cu at 2.3 Å", "on_the_relaxed_bare_face": "each element's outermost atom lies at a depth of 0.0 Å for S and 0.0 Å for Cu", "note": "The lattice lengths are the unstrained crystal's, and the bare levels the strained film's.", "bare_work_function_eV": 5.6}, "fit": "8 cells of CuS(0001) on 3 of BaH₂(100), with [11-20] along [001], in 96.9 Å² and 204 atoms; the film is strained by +4.2% and −4.8% in the plane and +0.2% along its normal", "values": {"electron_barrier_eV": 2.71, "hole_barrier_eV": 1.09, "work_of_separation_J_per_m2": 0.93, "shortest_distance_across_A": 1.57, "interface_dipole_eV": 1.14}, "standard_errors": {}, "definitions": {"electron_barrier_eV": "The substrate's conduction edge less the Fermi level.", "hole_barrier_eV": "The Fermi level less the substrate's valence edge.", "work_of_separation_J_per_m2": "The energy to part the interface into two relaxed slabs, with the film still strained.", "shortest_distance_across_A": "The shortest distance between an atom of the substrate and one of the film.", "interface_dipole_eV": "How far joining raises the film's levels against the substrate's, from where a common vacuum level puts them."}, "search": ["the learned potential PET-MAD, with D3's dispersion, relaxed 32 placings of 2 pairs of endings, and has a work of separation of 1.20 J/m² for this one", "BaH₂ ends, before relaxing and in one cell of its face, in H, H at 0.8 Å, Ba₂ at 1.5 Å, H at 2.2 Å", "CuS ends, before relaxing and in one cell of its face, in CuS, Cu at 2.3 Å"], "other_endings": ["in the same DFT with CuS ending in Cu, S at 0.7 Å, S at 2.8 Å, which ranks 0.38 J/m² behind: electron barrier 2.29 eV, hole barrier 1.51 eV, dipole +0.64 eV and work of separation 1.10 J/m², with a bare work function of 4.68 eV for CuS and Cu–H nearest across (its joined cell's furthest atom, of S, moved 1.43 Å; less sure, for a rearranged joined cell and a rearranged bare slab)"], "bonding": "shortest distance across 1.57 Å (Cu–H, the film's atom first); contacts within 1.17 times their covalent radii and 0.7 Å of both atoms' shortest: Cu–H 4.1 per nm² at 1.57–1.63 Å, Cu–Ba 6.2 per nm² at 3.24–3.95 Å, S–Ba 7.2 per nm² at 3.24–3.66 Å", "structure": {"cell_A": [[0.0, 7.827, 0.0], [-12.382, 0.0, 0.0], [0.0, 0.0, 48.0]], "symbols": "H H Ba Ba H H H H Ba Ba H H H H Ba Ba H H H H Ba Ba H H H H Ba Ba H H H H Ba Ba H H H H Ba Ba H H H H Ba Ba H H H H Ba Ba H H H H Ba Ba H H H H Ba Ba H H H H Ba Ba H H H H Ba Ba H H H H Ba Ba H H H H Ba Ba H H H H Ba Ba H H H H Ba Ba H H H H Ba Ba H H Cu S S Cu Cu S Cu S S Cu Cu S Cu S S Cu Cu S Cu S S Cu Cu S Cu S S Cu Cu S Cu S S Cu Cu S Cu S S Cu Cu S Cu S S Cu Cu S Cu S S Cu Cu S Cu S S Cu Cu S Cu S S Cu Cu S Cu S S Cu Cu S Cu S S Cu Cu S Cu S S Cu Cu S Cu S S Cu Cu S Cu S S Cu Cu S", "substrate_atoms": 108, "positions_from_the_learned_potential_A": [[-5.15, 5.33, 6.79], [-5.15, 0.62, 7.13], [-7.22, 6.83, 7.72], [-5.16, 3.04, 8.06], [-7.22, 4.38, 8.71], [-7.22, 1.41, 9.37], [-5.16, 6.38, 9.84], [-5.16, 3.36, 10.65], [-7.22, 4.82, 11.28], [-5.16, 0.87, 11.36], [-7.22, 7.28, 12.04], [-7.22, 2.49, 12.82], [-5.16, 5.34, 13.22], [-5.16, 0.55, 14.01], [-7.22, 6.93, 14.64], [-5.16, 3.02, 14.78], [-7.22, 4.46, 15.41], [-7.22, 1.43, 16.2], [-5.16, 6.4, 16.6], [-5.16, 3.36, 17.38], [-7.22, 4.81, 18.02], [-5.16, 0.89, 18.15], [-7.22, 7.28, 18.79], [-7.22, 2.49, 19.57], [-5.16, 5.34, 19.97], [-5.16, 0.55, 20.75], [-7.22, 6.89, 21.54], [-5.19, 3.03, 21.5], [-7.19, 4.43, 22.21], [-7.21, 1.54, 22.75], [-4.93, 6.28, 23.18], [-5.21, 3.34, 24.03], [-7.22, 4.63, 24.93], [-5.2, 0.79, 24.69], [-7.19, 7.1, 24.23], [-7.29, 1.77, 25.67], [-1.03, 5.33, 6.79], [-1.03, 0.62, 7.13], [-3.09, 6.83, 7.72], [-1.03, 3.04, 8.06], [-3.09, 4.38, 8.71], [-3.09, 1.41, 9.37], [-1.03, 6.38, 9.84], [-1.03, 3.36, 10.65], [-3.09, 4.82, 11.28], [-1.03, 0.87, 11.36], [-3.1, 7.28, 12.04], [-3.1, 2.49, 12.82], [-1.03, 5.34, 13.22], [-1.03, 0.55, 14.01], [-3.1, 6.93, 14.64], [-1.03, 3.02, 14.78], [-3.1, 4.46, 15.41], [-3.1, 1.43, 16.2], [-1.03, 6.4, 16.6], [-1.03, 3.36, 17.38], [-3.1, 4.81, 18.02], [-1.03, 0.89, 18.15], [-3.1, 7.28, 18.79], [-3.1, 2.49, 19.57], [-1.03, 5.34, 19.97], [-1.03, 0.55, 20.75], [-3.07, 6.91, 21.38], [-1.0, 2.99, 21.57], [-3.09, 4.4, 22.0], [-3.06, 1.41, 22.93], [-1.24, 6.27, 23.31], [-0.98, 3.34, 24.16], [-3.11, 4.73, 24.61], [-1.05, 0.92, 25.2], [-3.32, 7.07, 25.54], [-3.32, 2.45, 25.64], [-9.28, 5.33, 6.79], [-9.28, 0.62, 7.13], [-11.34, 6.83, 7.72], [-9.28, 3.04, 8.06], [-11.35, 4.38, 8.71], [-11.35, 1.41, 9.37], [-9.29, 6.38, 9.84], [-9.28, 3.36, 10.65], [-11.35, 4.82, 11.28], [-9.29, 0.87, 11.36], [-11.35, 7.28, 12.04], [-11.35, 2.49, 12.82], [-9.29, 5.34, 13.22], [-9.29, 0.55, 14.01], [-11.35, 6.93, 14.64], [-9.29, 3.02, 14.78], [-11.35, 4.46, 15.41], [-11.35, 1.43, 16.2], [-9.29, 6.4, 16.6], [-9.29, 3.36, 17.38], [-11.35, 4.81, 18.02], [-9.29, 0.89, 18.15], [-11.35, 7.28, 18.79], [-11.35, 2.49, 19.57], [-9.29, 5.34, 19.97], [-9.29, 0.55, 20.75], [-11.4, 6.95, 21.58], [-9.29, 3.1, 21.56], [-11.4, 4.46, 22.19], [-11.3, 1.6, 22.73], [-9.36, 6.08, 23.19], [-9.25, 3.35, 24.09], [-11.33, 4.79, 24.84], [-9.28, 0.72, 24.55], [-11.46, 7.29, 24.4], [-10.95, 2.28, 25.63], [-12.32, 2.87, 41.21], [-2.1, 2.87, 41.01], [-2.19, 2.88, 38.83], [-1.26, 4.84, 38.14], [-0.29, 2.89, 35.83], [-1.22, 4.85, 35.83], [-1.28, 4.84, 33.5], [-2.23, 2.89, 32.8], [-2.23, 2.9, 30.73], [-0.06, 2.9, 30.0], [-1.03, 4.91, 27.83], [-0.13, 2.92, 27.75], [-9.22, 0.91, 41.21], [-11.39, 0.91, 41.01], [-11.48, 0.92, 38.83], [-10.54, 2.88, 38.14], [-9.58, 0.93, 35.83], [-10.51, 2.89, 35.83], [-10.57, 2.89, 33.5], [-11.52, 0.93, 32.8], [-11.48, 0.92, 30.69], [-9.32, 0.92, 29.99], [-10.4, 2.62, 27.08], [-9.27, 0.82, 27.76], [-12.32, 6.78, 41.21], [-2.1, 6.78, 41.01], [-2.19, 6.79, 38.83], [-1.26, 0.92, 38.14], [-0.29, 6.8, 35.83], [-1.22, 0.93, 35.83], [-1.28, 0.93, 33.5], [-2.23, 6.8, 32.8], [-2.19, 6.77, 30.72], [-0.03, 6.76, 29.95], [-0.87, 0.9, 28.41], [-12.34, 6.8, 27.6], [-9.22, 4.82, 41.21], [-11.39, 4.82, 41.01], [-11.48, 4.84, 38.83], [-10.54, 6.79, 38.14], [-9.58, 4.85, 35.83], [-10.51, 6.8, 35.83], [-10.57, 6.8, 33.5], [-11.52, 4.84, 32.8], [-11.45, 4.82, 30.69], [-9.3, 4.83, 29.88], [-10.14, 6.63, 27.68], [-9.27, 4.61, 27.55], [-6.13, 2.87, 41.21], [-8.29, 2.87, 41.01], [-8.38, 2.88, 38.83], [-7.45, 4.84, 38.14], [-6.48, 2.89, 35.83], [-7.41, 4.85, 35.83], [-7.47, 4.84, 33.5], [-8.42, 2.89, 32.8], [-8.38, 2.87, 30.69], [-6.23, 2.9, 29.98], [-7.09, 4.99, 28.07], [-6.0, 3.03, 27.74], [-3.03, 0.91, 41.21], [-5.2, 0.91, 41.01], [-5.29, 0.92, 38.83], [-4.35, 2.88, 38.14], [-3.39, 0.93, 35.83], [-4.32, 2.89, 35.83], [-4.37, 2.89, 33.5], [-5.33, 0.93, 32.8], [-5.31, 0.93, 30.7], [-3.15, 0.92, 30.1], [-3.86, 2.79, 27.11], [-3.05, 0.88, 27.91], [-6.13, 6.78, 41.21], [-8.29, 6.78, 41.01], [-8.38, 6.79, 38.83], [-7.45, 0.92, 38.14], [-6.48, 6.8, 35.83], [-7.41, 0.93, 35.83], [-7.47, 0.93, 33.5], [-8.42, 6.8, 32.8], [-8.38, 6.79, 30.68], [-6.25, 6.83, 29.86], [-7.16, 1.21, 27.16], [-6.14, 6.97, 27.54], [-3.03, 4.82, 41.21], [-5.2, 4.82, 41.01], [-5.29, 4.84, 38.83], [-4.35, 6.79, 38.14], [-3.39, 4.85, 35.83], [-4.32, 6.8, 35.83], [-4.37, 6.8, 33.5], [-5.33, 4.84, 32.8], [-5.3, 4.87, 30.7], [-3.17, 4.85, 30.0], [-3.9, 6.85, 27.06], [-3.2, 4.85, 27.76]], "relaxed_positions_A": [[-5.15, 5.33, 6.79], [-5.15, 0.62, 7.13], [-7.22, 6.83, 7.72], [-5.16, 3.04, 8.06], [-7.22, 4.38, 8.71], [-7.22, 1.41, 9.37], [-5.16, 6.38, 9.84], [-5.16, 3.36, 10.65], [-7.22, 4.82, 11.28], [-5.16, 0.87, 11.36], [-7.22, 7.28, 12.04], [-7.22, 2.49, 12.82], [-5.16, 5.34, 13.22], [-5.16, 0.55, 14.01], [-7.22, 6.93, 14.64], [-5.16, 3.02, 14.78], [-7.22, 4.46, 15.41], [-7.22, 1.43, 16.2], [-5.16, 6.4, 16.6], [-5.16, 3.36, 17.38], [-7.22, 4.81, 18.02], [-5.16, 0.89, 18.15], [-7.22, 7.28, 18.79], [-7.22, 2.49, 19.57], [-5.16, 5.34, 19.97], [-5.16, 0.55, 20.75], [-7.21, 6.9, 21.44], [-5.18, 3.05, 21.41], [-7.19, 4.44, 22.16], [-7.21, 1.57, 22.79], [-4.96, 6.28, 23.22], [-5.2, 3.35, 24.01], [-7.22, 4.68, 24.76], [-5.21, 0.82, 24.58], [-7.2, 7.14, 24.29], [-7.34, 1.85, 25.87], [-1.03, 5.33, 6.79], [-1.03, 0.62, 7.13], [-3.09, 6.83, 7.72], [-1.03, 3.04, 8.06], [-3.09, 4.38, 8.71], [-3.09, 1.41, 9.37], [-1.03, 6.38, 9.84], [-1.03, 3.36, 10.65], [-3.09, 4.82, 11.28], [-1.03, 0.87, 11.36], [-3.1, 7.28, 12.04], [-3.1, 2.49, 12.82], [-1.03, 5.34, 13.22], [-1.03, 0.55, 14.01], [-3.1, 6.93, 14.64], [-1.03, 3.02, 14.78], [-3.1, 4.46, 15.41], [-3.1, 1.43, 16.2], [-1.03, 6.4, 16.6], [-1.03, 3.36, 17.38], [-3.1, 4.81, 18.02], [-1.03, 0.89, 18.15], [-3.1, 7.28, 18.79], [-3.1, 2.49, 19.57], [-1.03, 5.34, 19.97], [-1.03, 0.55, 20.75], [-3.07, 6.92, 21.32], [-1.0, 2.99, 21.48], [-3.07, 4.43, 21.97], [-3.03, 1.41, 22.99], [-1.24, 6.38, 23.39], [-0.97, 3.32, 24.14], [-3.09, 4.73, 24.52], [-1.03, 0.86, 24.99], [-3.34, 7.05, 25.57], [-3.27, 2.5, 25.71], [-9.28, 5.33, 6.79], [-9.28, 0.62, 7.13], [-11.34, 6.83, 7.72], [-9.28, 3.04, 8.06], [-11.35, 4.38, 8.71], [-11.35, 1.41, 9.37], [-9.29, 6.38, 9.84], [-9.28, 3.36, 10.65], [-11.35, 4.82, 11.28], [-9.29, 0.87, 11.36], [-11.35, 7.28, 12.04], [-11.35, 2.49, 12.82], [-9.29, 5.34, 13.22], [-9.29, 0.55, 14.01], [-11.35, 6.93, 14.64], [-9.29, 3.02, 14.78], [-11.35, 4.46, 15.41], [-11.35, 1.43, 16.2], [-9.29, 6.4, 16.6], [-9.29, 3.36, 17.38], [-11.35, 4.81, 18.02], [-9.29, 0.89, 18.15], [-11.35, 7.28, 18.79], [-11.35, 2.49, 19.57], [-9.29, 5.34, 19.97], [-9.29, 0.55, 20.75], [-11.39, 6.94, 21.47], [-9.3, 3.1, 21.48], [-11.41, 4.47, 22.18], [-11.38, 1.57, 22.85], [-9.32, 6.03, 23.25], [-9.26, 3.32, 24.1], [-11.33, 4.76, 24.77], [-9.28, 0.71, 24.47], [-11.41, 7.25, 24.42], [-10.9, 2.25, 25.74], [-12.32, 2.84, 41.24], [-2.1, 2.84, 41.04], [-2.19, 2.86, 38.86], [-1.26, 4.81, 38.17], [-0.29, 2.87, 35.87], [-1.22, 4.83, 35.86], [-1.28, 4.82, 33.54], [-2.23, 2.86, 32.84], [-2.23, 2.88, 30.75], [-0.08, 2.89, 30.01], [-0.99, 4.92, 27.84], [-0.12, 2.93, 27.74], [-9.22, 0.89, 41.24], [-11.39, 0.89, 41.04], [-11.48, 0.9, 38.86], [-10.54, 2.86, 38.17], [-9.58, 0.91, 35.87], [-10.51, 2.87, 35.86], [-10.56, 2.87, 33.54], [-11.52, 0.91, 32.84], [-11.5, 0.91, 30.73], [-9.35, 0.89, 30.02], [-10.37, 2.59, 27.19], [-9.27, 0.74, 27.78], [-12.32, 6.76, 41.24], [-2.1, 6.76, 41.04], [-2.19, 6.77, 38.86], [-1.26, 0.9, 38.17], [-0.29, 6.78, 35.87], [-1.22, 0.91, 35.86], [-1.28, 0.91, 33.54], [-2.23, 6.78, 32.84], [-2.21, 6.77, 30.75], [-0.07, 6.78, 29.96], [-0.85, 0.91, 28.23], [-12.31, 6.8, 27.64], [-9.22, 4.8, 41.24], [-11.39, 4.8, 41.04], [-11.48, 4.81, 38.86], [-10.54, 6.77, 38.17], [-9.58, 4.83, 35.87], [-10.51, 6.78, 35.86], [-10.56, 6.78, 33.54], [-11.52, 4.82, 32.84], [-11.49, 4.83, 30.73], [-9.34, 4.82, 29.93], [-10.1, 6.54, 27.78], [-9.24, 4.54, 27.63], [-6.13, 2.84, 41.24], [-8.29, 2.84, 41.04], [-8.38, 2.86, 38.86], [-7.45, 4.81, 38.17], [-6.48, 2.87, 35.87], [-7.41, 4.83, 35.86], [-7.47, 4.82, 33.54], [-8.42, 2.86, 32.84], [-8.41, 2.86, 30.74], [-6.27, 2.87, 30.02], [-7.03, 4.95, 28.01], [-5.94, 2.99, 27.81], [-3.03, 0.89, 41.24], [-5.2, 0.89, 41.04], [-5.29, 0.9, 38.86], [-4.35, 2.86, 38.17], [-3.39, 0.91, 35.87], [-4.32, 2.87, 35.86], [-4.37, 2.87, 33.54], [-5.32, 0.91, 32.84], [-5.33, 0.89, 30.74], [-3.17, 0.91, 30.11], [-3.85, 2.79, 27.15], [-3.04, 0.86, 27.92], [-6.13, 6.76, 41.24], [-8.29, 6.76, 41.04], [-8.38, 6.77, 38.86], [-7.45, 0.9, 38.17], [-6.48, 6.78, 35.87], [-7.41, 0.91, 35.86], [-7.47, 0.91, 33.54], [-8.42, 6.78, 32.84], [-8.4, 6.76, 30.73], [-6.26, 6.76, 29.94], [-7.15, 1.19, 27.28], [-6.11, 6.96, 27.66], [-3.03, 4.8, 41.24], [-5.2, 4.8, 41.04], [-5.29, 4.81, 38.86], [-4.35, 6.77, 38.17], [-3.39, 4.83, 35.87], [-4.32, 6.78, 35.86], [-4.37, 6.78, 33.54], [-5.32, 4.82, 32.84], [-5.31, 4.82, 30.73], [-3.16, 4.84, 30.01], [-3.94, 6.84, 27.06], [-3.17, 4.86, 27.76]], "largest_force_eV_per_A": 0.046}, "notes_on_the_results": {"warnings": ["The joined cell has rearranged, moving an atom of H in BaH₂ by 1.3 Å, and another search could end elsewhere.", "The comparison with measurements ranked the pairs of endings by their works of separation less the learned potential's costs of cutting their faces, and wasn't repeated with this ranking.", "The comparison with measurements had no search of the whole zone, and took every spin–orbit shift from r²SCAN, so it doesn't test how the edges of BaH₂ are found here."]}, "run_times": ["structure search with the learned potential PET-MAD and D3 (204 atoms): 290 s on 16 vCPUs (AMD EPYC).", "r²SCAN+rVV10 potentials and edges of a bulk crystal in our DFT code (12 atoms): 6 s on 16 vCPUs (AMD EPYC).", "HSE06 band edges of a bulk crystal in our DFT code (12 atoms): 14 s on 16 vCPUs (Intel Xeon).", "r²SCAN+rVV10 relaxation of a slab in our DFT code, 5 runs (96 to 204 atoms): 119 to 1,516 s each on 16 vCPUs (Intel Xeon).", "r²SCAN+rVV10 single point of a slab in our DFT code, 2 runs (204 atoms): 373 to 461 s each on 60 vCPUs (Intel Xeon).", "r²SCAN+rVV10 single point of a slab in our DFT code, 3 runs (96 to 108 atoms): 159 to 299 s each on 16 vCPUs (Intel Xeon).", "r²SCAN+rVV10 single points of two or three slabs that differ in their far faces, for the ranking, in our DFT code (12 to 24 atoms): 156 s on 16 vCPUs (Intel Xeon).", "HSE06 band edges of BaH₂, at listed points and over the zone, in our DFT code (12 atoms): 13 s on 16 vCPUs (Intel Xeon)."]}